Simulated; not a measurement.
{"film": "amorphous InGaZnO₄ of low density (5.53 g/cm³)", "defect": "one F in place of an O", "series": "F atoms in place of O in amorphous InGaZnO₄ of low density (5.53 g/cm³), from site to site", "method": "Plane-wave PAW DFT in our DFT code, at the one k-point (¼, ¼, ¼) and at the film's own fixed lattice. r²SCAN found the structures, with the middle of a smooth cutoff at 330 eV in the searches and then at 540 eV. HSE06, DD-PBE0 and HISS are single points at those structures, at 510 eV. DD-PBE0 has 1/ε∞ = 0.292 of exact exchange, by the film's calculated ε∞, and HISS is a double range-separated hybrid. An even number of electrons was relaxed without spin, and then tested for a lower magnetic state in r²SCAN, but not in the hybrids. \"HSE06, relaxed\" is no single point, but has each structure converged again in HSE06. At each charge DFT relaxed starting structures about the site. Where a first round of those gave a form of the wanted sort, with an even number of electrons, a learned potential proposed more. The lowest form of that sort was taken, which needn't be the lowest in the cell. Where hops were searched, it then settled, step by step, into any lower minimum that it reaches with its charge kept, either over less than 0.2 eV or, if that minimum is no hop away, by a way no higher than its lowest hop. The film wasn't annealed about it. At +1 it's the ion F⁻ at the chosen O's site, or within 2.5 Å of it. At −1, r²SCAN searched for a form that traps two further electrons on metals, of which one lies within 4.2 Å of that site or of the ion. Where there is none, or the level (+1/−1) lies over the conduction edge, it's a shallow donor as far as this search shows, and any such trap is at most metastable. Its starts had the ion at or beside its site, so that form and level are for an ion that has had no time to diffuse away. Parting into a neutral vacancy and a distant ion is often lower, and is estimated apart, where both were calculated. That adds the vacancy's formation energy to that of the added ion that is its cell's lowest in r²SCAN, with no interaction or barrier. Charge 0 wasn't searched, since all three traps of one electron that we tested gave it to the band in a larger cell. A hop moves the defect by over 1.5 Å, or changes which anions are bonded to each other. It keeps its charge all the way, and in r²SCAN has a barrier back of at least 0.15 eV. Ways on which the charge leaves for a band weren't aimed at, and don't count. A move of under 2.5 Å counts only if the ion both loses a metal and gains one. Changing places with an O was hardly searched. A hop may only cross the void that it's in, and leaving that can take several times as much, so the lowest doesn't show how mobile it is. Its hops were aimed at places between the film's atoms. Most leave its own site vacant, though an O may move in. Those by way of a second vacancy, which may be far lower, weren't searched. A hop's barrier is r²SCAN's highest saddle over the start, with no zero-point energy or correction for images. Where it has several, those within 0.1 eV of that one were tested too, and some lower ones, as where its prefactor is large. Its rate adds the waiting time over any of them that lengthens the wait by a quarter or more in some method. An untested one may still be the slowest. A rate is along that one way, and counts no time in any minimum but the start. A hop's end may fall further. A single hop may be undone, so these aren't the activation energies of diffusion. Climbing-image nudged elastic bands (NEBs) ran towards the likeliest neighbouring minima. A saddle was sought at each hump, and any that converged was relaxed down both sides, until saddles, or NEBs with no hump, joined the two ends, or a few rounds had run. The lowest hops found are given, with each sort of end in turn. Rates are from harmonic transition-state theory with quantum modes and no thermal expansion, times Skodje and Truhlar's tunnelling factor for a parabolic barrier. A prefactor is one saddle's rate divided by exp(−barrier/kT), so it includes the zero-point energy, which the barrier leaves out. Every method's rate has r²SCAN's prefactor, in which any other mode within 15 cm⁻¹ of zero counts as 15. The modes are the whole cell's, at the lower cutoff. Structures and charges are r²SCAN's. A way that was still unjoined after a few rounds of NEBs was dropped, unless those put it under every joined hop, in which case more were run. In, Ga and Zn count as bonded to O, F or N within 2.65, 2.35 and 2.5 Å, and to Cl within 0.35 more. Two anions are bonded within 2.1 Å, or 2.3 with Cl. A metal's count of O leaves out an added O₂. Its bond to O is broken or made if it passes that length by 0.15 Å on both sides.", "film's_making": "The film is modelled by 8 cubic, periodic and stoichiometric cells of 168 atoms, with no surface and no hydrogen of their own. A learned potential cooled each from a melt, at 10 K/ps from 1,900 to 700 K, in a swollen box that it then released, which left it less dense, with wider voids. r²SCAN relaxed the cells to zero pressure, though a cube keeps a shear stress of about 1 GPa, and aged them: it put a vacancy (neutral, and +2) or a proton at each O, or a hydride beside each metal atom, relaxed, undid that and relaxed again, and kept any form that was over 0.04 eV lower with no O–O or metal–metal bond. A wider search can still find lower ones. A sputtered or ALD film isn't made so, and its structure may differ.", "known_errors": "At 14 sites of seven such defects in two compositions, r²SCAN's search was repeated with about twice the starts and paths. Two, of F and Cl in an O's place, found lower starts and hadn't ended. Of the others' 14 lowest barriers, eight stayed within 0.05 eV, and six fell, by 3 to 23%, so a lower hop is often missed. Converged again in cells four times as large, in r²SCAN at the lower cutoff, 13 barriers moved by 0.06 eV (root mean square; 4% of their mean), and one of them by about 20%. Another, which moves 26 atoms, didn't converge there. At the same structures, 94 r²SCAN barriers, none of them O₂'s, differed in VASP by 0.05 eV (root mean square; 4% of their mean), and the oxide ion's by 9%. Against the RPA at the same structures, 131 barriers of F, Cl, N₂ and the oxide ion differed by 8% in r²SCAN, 4% in HSE06, 5% in DD-PBE0 and 14% in HISS (root mean squares, over their mean of 1.3 eV). These defects' prefactors weren't tested, and nor was the harmonic approximation.", "lab_check": "We know of no measured barrier or rate that is surely this defect's, so these values are unchecked.", "cell": {"atoms": "In24 Ga24 Zn24 O96", "side_Å": 13.16, "film's_density_g/cm³": 5.53}, "site": "cell 4, site 130 (In2GaZn), an O that was chosen at random, apart from its cell's others", "charges": [{"charge": "+1", "start": {"it_is": "a fluoride ion", "its_anions": [{"atom": "F", "its_metals_(and_how_many_O_each_has)": "Ga at 1.91 Å (3 O), Zn at 2.07 Å (3 O), In at 2.45 Å (5 O)", "Bader_charge_e": -0.8}]}, "search": "18 relaxations at neighbouring places, 8 NEBs and 8 saddles, some of which may be the same", "hops": [{"hop": "F moves to another place", "its_move_Å": 3.93, "its_metals": {"kept": "none", "lost": "InGaZn", "gained": "InGa"}, "from_its_site_at_the_start_and_the_end_Å": [0.2, 4.1], "an_O_ends_within_1_Å_of_where_it_was": false, "saddles_on_the_way": 2, "film's_change": {"furthest_move": "F by 3.93 Å", "move_over_0.5_Å": "1 F, 1 Ga, 4 O and 1 Zn", "bonds_broken": "1 In–O and 1 Zn–O", "bonds_made": "1 Ga–O and 1 Zn–O"}, "saddle": {"its_unstable_mode_moves_most": "F", "its_anions": [{"atom": "F", "its_metals_(and_how_many_O_each_has)": "In at 2.24 Å (5 O), Zn at 2.38 Å (3 O)", "Bader_charge_e": -0.81}], "atoms_within_3.5_Å_of_the_moving_F_xyz": "F 0.00 0.00 0.00; In -1.87 1.17 0.42; Ga 0.25 1.62 -1.72; Zn 2.08 -1.09 0.41; O -0.34 2.53 -0.17; O 1.39 0.25 -2.29; O 1.32 -2.29 -0.80; O -1.57 0.58 2.40; O -3.20 -0.39 0.56; Ga 1.63 -1.56 -2.49; In -0.23 -3.38 -0.09; O -1.23 -2.72 1.72", "imaginary_wavenumber_cm⁻¹": 135}, "end": {"it_is": "a fluoride ion", "its_anions": [{"atom": "F", "its_metals_(and_how_many_O_each_has)": "Ga at 1.95 Å (4 O), In at 2.12 Å (5 O)", "Bader_charge_e": -0.78}]}, "end_over_the_start_eV": {"r²SCAN": 0.8, "HSE06": 0.87, "DD-PBE0": 0.89, "HISS": 0.93, "HSE06, relaxed": 0.91}, "barrier_eV": {"r²SCAN": 1.65, "HSE06": 1.79, "DD-PBE0": 1.86, "HISS": 2.02, "HSE06, relaxed": 1.83}, "barrier's_range_across_methods": {"eV": 0.37, "percent_of_their_mean": 20}, "zero-point_change_eV": -0.06, "rates": {"100 °C": {"prefactor_THz": 200.0, "log10_of_the_rate_per_second": {"r²SCAN": -7.9, "HSE06": -9.9, "DD-PBE0": -10.8, "HISS": -12.9, "HSE06, relaxed": -10.4}, "range_in_decades": 5.0}, "250 °C": {"prefactor_THz": 160.0, "log10_of_the_rate_per_second": {"r²SCAN": -1.7, "HSE06": -3.1, "DD-PBE0": -3.7, "HISS": -5.2, "HSE06, relaxed": -3.4}, "range_in_decades": 3.6}, "400 °C": {"prefactor_THz": 150.0, "log10_of_the_rate_per_second": {"r²SCAN": 1.8, "HSE06": 0.7, "DD-PBE0": 0.2, "HISS": -0.9, "HSE06, relaxed": 0.5}, "range_in_decades": 2.8}}}], "barriers_of_the_other_hops_that_were_found,_in_r²SCAN_at_the_lower_cutoff_eV": [2.11, 2.67, 3.32]}], "note_on_the_runs": "A run of rough relaxations has up to four, with the time of all and the steps of the longest.", "run_times": ["rough r²SCAN relaxations of a search, in our DFT code, 5 runs (168 atoms): 718 to 1,789 s each on 4 vCPUs (AMD EPYC, Intel Xeon).", "rough r²SCAN bands, with their saddles and descents, in our DFT code, 8 runs (168 atoms): 254 to 4,184 s each on 4 vCPUs (AMD EPYC, Intel Xeon).", "r²SCAN saddle search and single point, in our DFT code (168 atoms): 321 s on 8 vCPUs (Intel Xeon).", "single points in HSE06, DD-PBE0, HISS, with the search for lower states, in our DFT code, 2 runs (168 atoms): 44 to 61 s each on one H100.", "HSE06 saddle search and single point, in our DFT code (168 atoms): 47 s on one H100.", "r²SCAN relaxation and single point, in our DFT code (168 atoms): 182 s on 8 vCPUs (AMD EPYC).", "HSE06 relaxation and single point, in our DFT code (168 atoms): 24 s on one H100.", "the whole cell's rough r²SCAN force constants, by finite differences, in our DFT code, 2 runs (168 atoms): 209 to 222 s each on one H100."]}